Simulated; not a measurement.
{"formula": "La4InSi3", "space_group": "Pmm2", "property": "a calculation that gave no result", "of": {"calculation": "magnetocrystalline anisotropy", "settings": {"functional": "r2SCAN", "self-consistent": false}}, "method": {"name": "magnetocrystalline anisotropy, for the crystal as relaxed in r²SCAN", "program": "dft"}, "notes": ["The remaining notes are on the crystal's structure and ground state.", "r²SCAN can give a metal moments that are too large, or that the real one lacks, and can choose the wrong order."], "structure": {"cell": {"a": 4.147, "b": 4.611, "c": 11.605}, "sites": [["La", "1a", 0, 0, 0], ["La", "1b", 0, 0.5, 0.4849], ["La", "1c", 0.5, 0, 0.2742], ["La", "1d", 0.5, 0.5, 0.7853], ["In", "1a", 0, 0, 0.7015], ["Si", "1b", 0, 0.5, 0.2003], ["Si", "1c", 0.5, 0, 0.5534], ["Si", "1d", 0.5, 0.5, 0.0718]], "relaxed_in": "r²SCAN", "starting_structure": "a guess, made by putting other elements into another crystal's structure, and relaxing or resizing it with learned potentials"}, "ground_state": {"method": "r²SCAN", "program": "dft", "energy_above_hull_meV_per_atom": 29, "magnetic_order": "ferrimagnetic", "kind_of_order_is_decided_in_this_method": false}, "notes_on_the_results": {"notes": ["The anisotropy is not settled, since the spins' response to spin–orbit coupling could not be solved."]}, "run_times": {"this_calculation": ["r²SCAN single point with force-theorem magnetic anisotropy, stopped by an error (8 atoms, 216 k-points, spin-polarised): 39 s on 16 vCPUs (AMD EPYC)."]}}